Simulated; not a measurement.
{"series": "Ordered monolayers: R–OH → RO* + H*; bare RuO₂(110); 5.10 molecules per nm²", "what_changes": "the tail", "about": "These values are gathered from the members' own records, and the series may have further members that aren't given here. A pair of members is compared in the methods that have both. The methods disagree on it if two put it in opposite orders, each by more than any stated margin, and it's otherwise too close to tell if one is within that margin. Signs are counted likewise. A percentage is null where the mean size is within the margin. Agreement between methods doesn't show that they're right.", "quantities": [{"quantity": "the energy of the equation, per molecule, in eV", "methods_and_checks": ["Plane-wave PAW DFT in VASP 6.6.1, at 0 K with no vibrations. rev-vdW-DF2 relaxed the structures, and r²SCAN+rVV10, optB88-vdW and BEEF-vdW are single points on those. These calculations missed our marks against measured monolayers, as their changes of work function are off by 69 to 87%, mostly too negative, and their energies are unchecked. A second, harder search of 55 random layers found a packing over 0.1 eV lower for 3 of them, by up to 0.3 eV (16%). It moved their changes of work function, which depend strongly on the packing, by about 0.14 eV (12%) on average, and by up to 1.6 eV."], "members": [{"member": "R = butyl", "note": "Protons moved as it relaxed. In each cell the molecules have given 1 to the face, where by the equation they give 2. The values are of the relaxed structure. A run with spin in rev-vdW-DF2, on the relaxations' k-points, kept 1.2 μB a cell, which the values leave out.", "rev-vdW-DF2": -1.75, "r²SCAN+rVV10": -1.89, "optB88-vdW": -1.94, "BEEF-vdW": -1.23}, {"member": "R = phenyl", "note": "A run with spin in rev-vdW-DF2, on the relaxations' k-points, kept 1.0 μB a cell, which the values leave out.", "rev-vdW-DF2": -1.73, "r²SCAN+rVV10": -1.93, "optB88-vdW": -1.95, "BEEF-vdW": -1.16}, {"member": "R = octyl", "note": "Protons moved as it relaxed. In each cell the molecules have given 1 to the face, where by the equation they give 2. The values are of the relaxed structure. A run with spin in rev-vdW-DF2, on the relaxations' k-points, kept 1.2 μB a cell, which the values leave out.", "rev-vdW-DF2": -2.01, "r²SCAN+rVV10": -2.13, "optB88-vdW": -2.33, "BEEF-vdW": -1.44}, {"member": "R = dodecyl", "note": "Protons moved as it relaxed. In each cell the molecules have given 1 to the face, where by the equation they give 2. The values are of the relaxed structure. A run with spin in rev-vdW-DF2, on the relaxations' k-points, kept 1.2 μB a cell, which the values leave out.", "rev-vdW-DF2": -2.34, "r²SCAN+rVV10": -2.46, "optB88-vdW": -2.78, "BEEF-vdW": -1.82}, {"member": "R = octadecyl", "note": "Protons moved as it relaxed. In each cell the molecules have given 1 to the face, where by the equation they give 2. The values are of the relaxed structure. A run with spin in rev-vdW-DF2, on the relaxations' k-points, kept 1.2 μB a cell, which the values leave out.", "rev-vdW-DF2": -2.85, "r²SCAN+rVV10": -2.94, "optB88-vdW": -3.53, "BEEF-vdW": -2.11}], "agreement": {"margin": 0.1, "all methods": {"on_each_member's_sign": {"agree": 5, "disagree": 0}, "on_each_pair's_order": {"agree": 9, "disagree": 0, "too_close_to_tell": 1}}, "r²SCAN+rVV10 against rev-vdW-DF2": {"on_each_member's_sign": {"agree": 5, "disagree": 0}, "on_each_pair's_order": {"agree": 9, "disagree": 0, "too_close_to_tell": 1}, "mean_difference": -0.134, "mean_absolute_difference_as_percent_of_the_mean_size": 6.3, "mean_absolute_difference_in_changes_between_members_as_percent_of_their_mean_size": 8.5}, "optB88-vdW against rev-vdW-DF2": {"on_each_member's_sign": {"agree": 5, "disagree": 0}, "on_each_pair's_order": {"agree": 9, "disagree": 0, "too_close_to_tell": 1}, "mean_difference": -0.37, "mean_absolute_difference_as_percent_of_the_mean_size": 17.3, "mean_absolute_difference_in_changes_between_members_as_percent_of_their_mean_size": 42.4}, "BEEF-vdW against rev-vdW-DF2": {"on_each_member's_sign": {"agree": 5, "disagree": 0}, "on_each_pair's_order": {"agree": 9, "disagree": 0, "too_close_to_tell": 1}, "mean_difference": 0.584, "mean_absolute_difference_as_percent_of_the_mean_size": 27.3, "mean_absolute_difference_in_changes_between_members_as_percent_of_their_mean_size": 17.3}}}, {"quantity": "the change of work function, in eV", "methods_and_checks": ["Plane-wave PAW DFT in VASP 6.6.1, at 0 K with no vibrations. rev-vdW-DF2 relaxed the structures, and r²SCAN+rVV10, optB88-vdW and BEEF-vdW are single points on those. These calculations missed our marks against measured monolayers, as their changes of work function are off by 69 to 87%, mostly too negative, and their energies are unchecked. A second, harder search of 55 random layers found a packing over 0.1 eV lower for 3 of them, by up to 0.3 eV (16%). It moved their changes of work function, which depend strongly on the packing, by about 0.14 eV (12%) on average, and by up to 1.6 eV."], "members": [{"member": "R = butyl", "note": "Protons moved as it relaxed. In each cell the molecules have given 1 to the face, where by the equation they give 2. The values are of the relaxed structure. A run with spin in rev-vdW-DF2, on the relaxations' k-points, kept 1.2 μB a cell, which the values leave out.", "rev-vdW-DF2": -1.4, "r²SCAN+rVV10": -1.29, "optB88-vdW": -1.38, "BEEF-vdW": -1.29}, {"member": "R = phenyl", "note": "A run with spin in rev-vdW-DF2, on the relaxations' k-points, kept 1.0 μB a cell, which the values leave out.", "rev-vdW-DF2": -2.05, "r²SCAN+rVV10": -2.06, "optB88-vdW": -2.06, "BEEF-vdW": -2.01}, {"member": "R = octyl", "note": "Protons moved as it relaxed. In each cell the molecules have given 1 to the face, where by the equation they give 2. The values are of the relaxed structure. A run with spin in rev-vdW-DF2, on the relaxations' k-points, kept 1.2 μB a cell, which the values leave out.", "rev-vdW-DF2": -1.41, "r²SCAN+rVV10": -1.29, "optB88-vdW": -1.37, "BEEF-vdW": -1.29}, {"member": "R = dodecyl", "note": "Protons moved as it relaxed. In each cell the molecules have given 1 to the face, where by the equation they give 2. The values are of the relaxed structure. A run with spin in rev-vdW-DF2, on the relaxations' k-points, kept 1.2 μB a cell, which the values leave out.", "rev-vdW-DF2": -1.45, "r²SCAN+rVV10": -1.33, "optB88-vdW": -1.42, "BEEF-vdW": -1.33}, {"member": "R = octadecyl", "note": "Protons moved as it relaxed. In each cell the molecules have given 1 to the face, where by the equation they give 2. The values are of the relaxed structure. A run with spin in rev-vdW-DF2, on the relaxations' k-points, kept 1.2 μB a cell, which the values leave out.", "rev-vdW-DF2": -1.24, "r²SCAN+rVV10": -1.13, "optB88-vdW": -1.22, "BEEF-vdW": -1.13}], "agreement": {"margin": 0.3, "all methods": {"on_each_member's_sign": {"agree": 5, "disagree": 0}, "on_each_pair's_order": {"agree": 4, "disagree": 0, "too_close_to_tell": 6}}, "r²SCAN+rVV10 against rev-vdW-DF2": {"on_each_member's_sign": {"agree": 5, "disagree": 0}, "on_each_pair's_order": {"agree": 4, "disagree": 0, "too_close_to_tell": 6}, "mean_difference": 0.09, "mean_absolute_difference_as_percent_of_the_mean_size": 6.2, "mean_absolute_difference_in_changes_between_members_as_percent_of_their_mean_size": 16.2}, "optB88-vdW against rev-vdW-DF2": {"on_each_member's_sign": {"agree": 5, "disagree": 0}, "on_each_pair's_order": {"agree": 4, "disagree": 0, "too_close_to_tell": 6}, "mean_difference": 0.02, "mean_absolute_difference_as_percent_of_the_mean_size": 1.6, "mean_absolute_difference_in_changes_between_members_as_percent_of_their_mean_size": 6.6}, "BEEF-vdW against rev-vdW-DF2": {"on_each_member's_sign": {"agree": 5, "disagree": 0}, "on_each_pair's_order": {"agree": 4, "disagree": 0, "too_close_to_tell": 6}, "mean_difference": 0.1, "mean_absolute_difference_as_percent_of_the_mean_size": 6.6, "mean_absolute_difference_in_changes_between_members_as_percent_of_their_mean_size": 10.2}}}]}